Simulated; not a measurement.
{"reaction": "Al(CH3CH(CH3)O)(CH3)2 + Si(O)(OSiH3)2 → Al(OSi(CH3)(OSiH3)2)(CH3CH(CH3)O)(CH3)", "site": "Si(O)(OSiH3)2 stands for a silanone, which is an Si=O. The surface is silica.", "what": "Addition across Si=O. It breaks Al–C, and makes Al–O and Si–C.", "abbreviations": {"CH3CH(CH3)O": "isopropoxide"}, "about": "In area-selective deposition, unwanted growth often starts at a few sites or flaws of the surface that should stay bare. This is one first reaction at such a site, of a precursor, a fragment of one, an inhibitor, a co-reactant or a by-product. The second reactant is a small molecule that stands for one site of a surface, and its other groups only cap the bonds that would go on into the solid. It's free in the gas, so it lacks the solid's stiffness, crowding and neighbouring sites, and a cap that bends round and binds can set a value or a trend. Each molecule is taken as a monomer, though some dimerise, as many of Al's do. The entropies and rates are those of two free molecules, so they don't give a chance of sticking to a surface. The reaction was listed by rule, so the same pair may react faster in another way, and its molecules may never have been made. A complex may be held by a cap, and needn't be the lowest. Formulas show which atoms were joined at the start, and no multiple bonds.", "method": {"program": "PySCF 2.15.1, in Gaussian basis sets with density fitting. Elements beyond Kr have scalar-relativistic core potentials, and lighter ones no relativity.", "search": "The learned potential OrbMol-v2 searched each molecule's shapes, conformers and spins. It sought the path from random guesses with the bonds half made, and by drawing the free molecules together, and followed each saddle down on both sides. Isomers of one complex are taken to interconvert freely.", "structures": "The lowest few forms of each molecule and the lowest path's saddles were relaxed in ωB97X-D3(BJ), in def2-TZVP with def2-SVP on C and H. So were that path's intermediates, and the reactants' complex and the deepest one where the potential binds them by over 34 kJ/mol, in one whole spin. That functional also gave the harmonic vibrations (by finite differences), the dipoles, the Mayer bond orders and the Hirshfeld charges, whose free atoms are spherical, spin-restricted Hartree–Fock ones.", "energies": "Single points on those structures in def2-TZVPD, with no counterpoise correction. ωB97M-V is the main method, and each molecule has the spin that is lowest in it. Open shells are unrestricted, and so is a singlet saddle, pair's complex or molecule with a partly filled d shell, where ωB97X-D3(BJ) finds that lower. Those states were tested for stability only in that functional, from which the others start. The d⁰ molecules of Cr, Ru and Os were tested too, unless a doubt says otherwise, but are taken as open shells only where all four functionals prefer that by 8 kJ/mol or more, since exact exchange favours it. Other singlet molecules are restricted and untested. r²SCAN has no exact exchange, and usually puts barriers too low. Spin–orbit coupling is left out, but for the levels of free O, OH and halogen atoms, which are from separate first-order PBE0 runs in our DFT code.", "thermal_terms": "Ideal gases at 1 bar, of rigid rotors with unscaled harmonic vibrations, each in one conformer. The entropy of modes under about 100 cm⁻¹ is damped by Grimme's formula. All the methods share these terms.", "rates": "Transition-state theory from the free reactants over each saddle, with Eckart's tunnelling. That is in series with their meeting, as hard spheres 5 Å across, and with the products' parting, by detailed balance with such a meeting (or for a single product, with its falling apart at kT/h). They're forward rates, in the limit of high pressure, with any complex in a steady state. An error of 10 kJ/mol changes one eightfold at 300 °C. The shared entropies' error can be tenfold too, and isn't in the spread."}, "known_errors": ["Against measurements on small molecules, ωB97M-V missed three of our five marks. Its reaction enthalpies are off by 7 kJ/mol on average (8%) in 27 cases with no transition metal, which passed, and by 20 (24%) in 14 with one, which missed. Its 16 rates of abstraction are off threefold on average, which passed. Its 12 other rates are off twentyfold, and their changes between like cases by 106%, which missed. The worst are its only two of transition metals: Ti(NMe2)4 with NH3 is ten million times too slow, for no known reason, and Fe(CO)4 with H2, which changes spin, 20,000 times too fast. Its 20 activation energies are off by 7 kJ/mol (42%), which missed. In that order CCSD(T), which lacks that Ti case, is off by 6%, 16%, elevenfold, eightfold and 21%. Four more cases have no calculated rate. Nearly all the rates are of silanes and germanes, and none is of Mo, W, Ru, Rh or Ir, nor of an exchange between centres, a silylation, an addition to an oxo or a transfer of O.", "In 47 random cases with a rate, most of them small, a separate search from other random starts gave one over ten times higher in 1 (2%), by 300,000 times, and over ten times lower in 2.", "DFT refines only the potential's lowest saddle for a stage, unless that fails. ", "No site's model was checked against a measurement on a surface. So a small difference between two sites may be chance."], "molecules": {"Al(CH3CH(CH3)O)(CH3)2": {"spin": "singlet", "reacting_bonds": ["Al–C 1.95 Å, order 1.08"], "charges_e": ["Al +0.61"], "dipole_D": 0.99, "symmetry_number": 1}, "Si(O)(OSiH3)2": {"spin": "singlet", "dipole_D": 2.97, "symmetry_number": 2}, "Al(OSi(CH3)(OSiH3)2)(CH3CH(CH3)O)(CH3)": {"spin": "singlet", "reacting_bonds": ["Al–O 1.71 Å, order 1.07", "Si–C 1.84 Å, order 1.22"], "charges_e": ["Al +0.58", "Si +0.55"], "dipole_D": 2.47, "symmetry_number": 1}}, "the_parted_bond_in_the_product": "Al–C 4.52 Å, order 0.00", "reaction_enthalpy_at_298_K_kJ_mol": {"ωB97M-V": -371.9, "PW6B95-D3(BJ)": -375.2, "PBE0-D3(BJ)": -373.2, "r²SCAN-D4": -370.8, "range": "4.4 kJ/mol, 1% of their mean size", "signs": "agree"}, "of_which_zero_point_kJ_mol": 15.3, "reaction_entropy_at_298_K_J_mol_K": -242.1, "ωB97M-V_reaction_free_energy_at_1_bar_kJ_mol": {"100 °C": -282.2, "200 °C": -259.2, "300 °C": -236.5, "400 °C": -214.1}, "paths": [{"whole_spin": "singlet", "tries": 88, "path": "The lowest found. A lower one may exist.", "stages": [{"no_barrier": "On the potential the free reactants can fall together into the product with no barrier. ωB97X-D3(BJ) single points at 25 places on that approach, from +3 to -396 kJ/mol over those molecules in their lowest spins, show none over 4 kJ/mol, though one between two of them wouldn't show, and that functional and basis tend to bind more than ωB97M-V does."}]}], "rates": {"no_saddle": "The methods enter only by the reaction's free energy, so their agreement says nothing of the rate's error.", "°C": [100, 200, 300, 400], "log10_rate_constant_cm3_per_molecule_and_s": {"hard spheres": [-9.6, -9.5, -9.5, -9.4]}, "ωB97M-V_log10_chance_per_collision": [0.0, 0.0, 0.0, 0.0], "ωB97M-V_limited_at_300_°C_by": "the reactants' meeting, so this is only a ceiling, and the need to line up can make the real rate far lower"}, "doubts": ["Some of these results are doubtful; see the notes after them."], "notes_on_the_results": {"doubts": ["In the product the new group has bent back and binds the metal again (Al–H 2.09 Å, order 0.18), which lowers its enthalpy and entropy. A surface may not allow that, unless it's by a neighbouring group of the site itself."]}, "run_times": ["search over shapes, conformers and spins, with the learned potential OrbMol-v2, 2 runs (12 to 20 atoms): 47 to 70 s each on 4 vCPUs (AMD EPYC).", "ωB97X-D3(BJ) relaxations and vibrations, and single points in four functionals, in PySCF, 2 runs (12 to 20 atoms): 532 to 726 s each on 8 vCPUs (AMD EPYC).", "search over shapes, conformers and spins, with the learned potential OrbMol-v2 (32 atoms): 214 s on 16 vCPUs (AMD EPYC).", "ωB97X-D3(BJ) relaxations and vibrations, and single points in four functionals, in PySCF (32 atoms): 2,709 s on 32 vCPUs (Intel Xeon).", "search for a reaction's path, with the learned potential OrbMol-v2 (32 atoms): 1,171 s on 16 vCPUs (AMD EPYC).", "ωB97X-D3(BJ) single points along a path, in PySCF (32 atoms): 504 s on 32 vCPUs (AMD EPYC).", "ωB97X-D3(BJ) relaxation of a complex, in PySCF (32 atoms): 2,385 s on 32 vCPUs (AMD EPYC)."]}